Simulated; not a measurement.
{"formula": "Ni8RhS8", "space_group": "Fm-3m", "property": "Bader charges", "method": {"name": "r²SCAN, with Bader's analysis of the density", "program": "our DFT code", "known_error": "In our tests on over 100 crystals, our DFT code's and VASP's mean charges of an element differed by 0.01 e in the median, and by about 0.3 e at most, in perchlorates, where our DFT code's match a calculation with all the electrons."}, "notes": ["A Bader charge is not an oxidation state: in a salt it's usually smaller, and in an alloy it also counts how the atoms share the space.", "Our own script averages the atoms' charges, and gives any maximum of the density on a bond between two like atoms of a non-metal or metalloid to those atoms.", "Electrons between the atoms, as in an electride, count as an atom's unless the density has a maximum there."], "caution": "The crystal's structure or ground state is in some doubt; see the notes after the results.", "values": {"mean_charges_e": {"Ni": 0.51, "Rh": 0.54, "S": -0.58}, "mean_basin_volumes_Å3": {"Ni": 11.0, "Rh": 15.1, "S": 18.3}}, "structure": {"cell": {"a": 9.997}, "sites": [["Ni", "32f", 0.373, 0.373, 0.373], ["Rh", "4a", 0, 0, 0], ["S", "8c", 0.25, 0.25, 0.25], ["S", "24e", 0.2426, 0, 0]], "relaxed_in": "r²SCAN", "starting_structure": "a guess, made by putting other elements into another crystal's structure, and relaxing or resizing it with learned potentials"}, "ground_state": {"method": "r²SCAN", "program": "our DFT code", "energy_above_hull_meV_per_atom": 0, "magnetic_order": "ferromagnetic", "kind_of_order_is_decided_in_this_method": false}, "notes_on_the_results": {"notes": ["The remaining notes are on the crystal's structure and ground state.", "The magnetic order is undecided, since the lowest states are too close to rank with confidence. DFT often gives a metal weak moments that the real one lacks, so this one's may not be real."]}, "run_times": {"this_property": ["Our DFT code, r²SCAN single point with Bader charges (17 atoms, 432 k-points, spin-polarised): 21 s on 16 vCPUs (AMD EPYC)."]}}